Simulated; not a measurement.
{"formula": "Sc2CoCu2", "space_group": "I4/mmm", "property": "orbital make-up of the electronic states", "method": {"name": "r²SCAN, with Löwdin's projections of the states", "program": "our DFT code", "known_error": "In our tests on 61 crystals, our DFT code and VASP agreed within 0.05 eV on a centre and 1 point on a share nine times in ten, but another choice of orbitals often changes a share by 10 to 60% of itself, and typically moves a centre by 0.1 eV, or by 0.3 for an early metal's d and 0.7 for a metal's p."}, "notes": ["Our DFT code projects the states on free atoms' orbitals, made orthogonal by Löwdin's method, and our own script averages over energy, so counts and shares are approximate.", "A shell's centre is the mean energy of the middle 80% of its filled states, over all its element's atoms, and its marks are the means around their 10% and 90% points. Its count includes its share of the bonds, so a formally empty shell has one too.", "Energies are from the Fermi level, and states are counted down to −12 eV, or −17 for Sc 3d. A shell may have gaps between its marks, so its centre is a mean and needn't be a level. Weight in a distant band can pull a mark far out, and the centre too.", "Densities of states are of both spins, and are converged to about 5%, except beside narrow peaks and in dips. Those at the Fermi level are averaged over about 0.1 eV, so beside a steep edge they take in its tail.", "The d shell of Sc is wide enough to take in part of the neighbours' states, so its weight in the filled states and at the Fermi level can be too high.", "The remaining notes are on the crystal's structure and ground state.", "r²SCAN can give a metal moments that are too large, or that the real one lacks, and can choose the wrong order."], "caution": "Some of these results are doubtful; see the notes after them.", "structure": {"cell": {"a": 3.199, "c": 14.799}, "sites": [["Sc", "4e", 0, 0, 0.3974], ["Co", "2a", 0, 0, 0], ["Cu", "4e", 0, 0, 0.21]], "relaxed_in": "r²SCAN", "starting_structure": "a guess, made by putting other elements into another crystal's structure, and relaxing or resizing it with learned potentials"}, "values": {"filled_shells": {"Sc 3d": {"electrons_per_atom": 2.0, "centre_eV": -1.89, "lower_mark_eV": -4.0, "upper_mark_eV": -0.4}, "Co 3d": {"electrons_per_atom": 7.9, "centre_eV": -1.89, "lower_mark_eV": -3.0, "upper_mark_eV": -1.0}, "Cu 3d": {"electrons_per_atom": 9.7, "centre_eV": -3.15, "lower_mark_eV": -4.1, "upper_mark_eV": -2.2}}, "states_at_the_fermi_level_per_eV_per_atom": 0.38, "mean_states_per_eV_per_atom_in_ranges_from_the_fermi_level": {"−1.5 to 0 eV": 0.81, "−0.3 to 0 eV": 0.46, "0 to 0.3 eV": 0.38, "0 to 1.5 eV": 0.49}, "shares_at_the_fermi_level_percent": {"Sc 3d": 44, "Co 3d": 10, "Cu 3d": 5, "the rest": 41}, "states_at_the_fermi_level_per_eV_per_atom_of_its_element": {"Sc 3d": 0.42, "Co 3d": 0.19, "Cu 3d": 0.048}}, "ground_state": {"method": "r²SCAN", "program": "our DFT code", "energy_above_hull_meV_per_atom": 0, "magnetic_order": "ferromagnetic", "kind_of_order_is_decided_in_this_method": false}, "notes_on_the_results": {"notes": ["Within 1.5 eV of the Fermi level the density of states, per eV and atom and averaged over about 0.1 eV, is highest (1.54) at −1.35 eV. Within 1.5 eV of the Fermi level it is lowest (0.33) at +0.50 eV.", "The rest of the states lies in shells that aren't named, such as most elements' outer s, or in no orbital, as between the atoms. At the Fermi level it is so large that the named shells are a poor description. Most metals' empty p shells aren't projected on, so their neighbours' counts and shares take in part of that weight.", "The remaining notes are on the crystal's structure and ground state.", "The magnetic order is undecided, since the lowest states are too close to rank with confidence."]}, "run_times": {"this_property": ["Our DFT code, r²SCAN single point with density of states (5 atoms, 11×11×11 k-mesh, 21×21×21 k-mesh for the density of states, spin-polarised): 24 s on 16 vCPUs (AMD EPYC)."]}}